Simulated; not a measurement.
{"formula": "Ba6Mn5OS15", "space_group": "C222_1", "property": "effective masses", "method": {"name": "r²SCAN without spin–orbit coupling or phonons, as the bare bands' conductivity masses, averaged over each edge's carriers at 300 K", "program": "The DFT code and BoltzTraP2 26.3.1"}, "notes": ["A carrier's mass is the harmonic mean over directions.", "The distance to the next band is the least at one k-point, among the states within 0.1 eV of the edge.", "The masses are averaged over magnetic domains.", "The moments are held in their order, which a real crystal may have lost at 300 K. Another order, even of nearly the same energy, can halve or double a heavy mass.", "The remaining notes are on the crystal's structure and ground state.", "r²SCAN can choose the wrong magnetic order, or give one to a crystal that really has none."], "caution": "Some of these results are doubtful; see the notes after them.", "structure": {"cell": {"a": 6.611, "b": 15.555, "c": 23.623}, "sites": [["Ba", "8c", 0.2012, 0.1426, 0.0229], ["Ba", "8c", 0.2077, 0.0969, 0.8215], ["Ba", "8c", 0.2136, 0.387, 0.827], ["Mn", "4a", 0.6999, 0, 0], ["Mn", "8c", 0.1916, 0.2496, 0.1933], ["Mn", "8c", 0.203, 0.3748, 0.0926], ["O", "4b", 0, 0.2518, 0.25], ["S", "4b", 0, 0.7573, 0.25], ["S", "8c", 0.039, 0.4818, 0.4291], ["S", "8c", 0.0331, 0.265, 0.3842], ["S", "8c", 0.0587, 0.0185, 0.5717], ["S", "8c", 0.0751, 0.2345, 0.6143], ["S", "8c", 0.1997, 0.4091, 0.1898], ["S", "8c", 0.212, 0.1024, 0.1901], ["S", "8c", 0.2011, 0.3481, 0.9949]], "relaxed_in": "r²SCAN", "starting_structure": "a guess, made by putting other elements into another crystal's structure, and relaxing or resizing it with learned potentials"}, "values": {"electron_mass_mₑ": 3.4, "electron_masses_by_direction_mₑ": {"along a": 1.9, "along b": 3.3, "along c": 16}, "electron_density_of_states_mass_mₑ": 3.4, "effective_density_of_conduction_states_at_300_K_per_cm3": 1.6e+20, "distance_to_the_next_conduction_band_of_its_spin_eV": 0.0, "hole_mass_mₑ": 1.5, "hole_masses_by_direction_mₑ": {"along a": 0.63, "along c": 3.0, "along b": 22}, "hole_density_of_states_mass_mₑ": 3.1, "effective_density_of_valence_states_at_300_K_per_cm3": 1.4e+20, "distance_to_the_next_valence_band_of_its_spin_eV": 0.0}, "ground_state": {"method": "r²SCAN", "program": "dft", "energy_above_hull_meV_per_atom": 50, "magnetic_order": "antiferromagnetic"}, "notes_on_the_results": {"notes": ["The real crystal may be a metal, without these band edges.", "The magnetic cell is twice as large as the crystal's primitive cell. That folds the bands, so the next band can be the same one, brought from another wavevector.", "The remaining notes are on the crystal's structure and ground state.", "In its magnetic order, a distortion shifts atoms by up to 0.01 Å, which is averaged out in the structure that is given.", "Without a U, the gap in r²SCAN of a compound with moments on an open d shell can be several times too narrow."], "on_the_method": {"known_error": "We have no test on magnets or on bands as narrow as its electrons', whose masses depend strongly on the functional, and whose real carriers often hop as small polarons."}}, "run_times": {"this_property": ["r²SCAN single point with band energies, 12 runs (108 atoms, 24 k-points, spin-polarised): from 6.9 min (bands at 2 k-points) to 53 min (bands at 104 k-points) on 16 vCPUs, summing to 4.8 h.", "BoltzTraP2, band interpolation and Boltzmann transport (108 atoms, 46 bands, 328 irreducible k-points): 6 s on 4 vCPUs (AMD EPYC).", "Together these used 76 vCPU-hours."]}}